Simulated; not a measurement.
{"formula": "KTe6", "space_group": "C2/c", "property": "orbital make-up of the electronic states", "method": {"name": "r²SCAN+rVV10, with Löwdin's projections of the states", "program": "our DFT code", "known_error": "In our tests on 61 crystals, our DFT code and VASP agreed within 0.05 eV on a centre and 1 point on a share nine times in ten, but another choice of orbitals often changes a share by 10 to 60% of itself, and typically moves a centre by 0.1 eV, or by 0.3 for an early metal's d and 0.7 for a metal's p."}, "notes": ["Our DFT code projects the states on free atoms' orbitals, made orthogonal by Löwdin's method, and our own script averages over energy, so counts and shares are approximate.", "A shell's centre is the mean energy of the middle 80% of its filled states, over all its element's atoms, and its marks are the means around their 10% and 90% points. Its count includes its share of the bonds, so a formally empty shell has one too.", "Energies are from the Fermi level, and states are counted down to −17 eV. A shell may have gaps between its marks, so its centre is a mean and needn't be a level. Weight in a distant band can pull a mark far out, and the centre too.", "Densities of states are of both spins, and are converged to about 5%, except beside narrow peaks and in dips. Those at the Fermi level are averaged over about 0.1 eV, so beside a steep edge they take in its tail.", "The empty d shell of K isn't projected on, though those of Ca, Sr and Ba are. So the other atoms' figures take in part of that weight, and can read up to about a fifth higher than they would beside one of those three.", "The rest of the states lies in shells that aren't named, such as most elements' outer s, or in no orbital, as between the atoms. Most metals' empty p shells aren't projected on, so their neighbours' counts and shares take in part of that weight.", "These states are calculated without spin–orbit coupling, which would split Te 5p."], "structure": {"cell": {"a": 11.289, "b": 7.364, "c": 12.462, "beta": 110.44}, "sites": [["K", "4e", 0, 0.1288, 0.25], ["Te", "8f", 0.0749, 0.1995, 0.5584], ["Te", "8f", 0.1875, 0.4522, 0.0948], ["Te", "8f", 0.2079, 0.4837, 0.8497]], "relaxed_in": "r²SCAN+rVV10", "starting_structure": "a guess, made by putting other elements into another crystal's structure, and relaxing or resizing it with learned potentials"}, "values": {"filled_shells": {"K 3p": {"electrons_per_atom": 6.0, "centre_eV": -14.42, "lower_mark_eV": -14.5, "upper_mark_eV": -14.4}, "Te 5s": {"electrons_per_atom": 1.9, "centre_eV": -11.37, "lower_mark_eV": -13.3, "upper_mark_eV": -7.2}, "Te 5p": {"electrons_per_atom": 4.1, "centre_eV": -3.01, "lower_mark_eV": -6.2, "upper_mark_eV": -1.0}}, "states_at_the_fermi_level_per_eV_per_atom": 0.13, "mean_states_per_eV_per_atom_in_ranges_from_the_fermi_level": {"−1.5 to 0 eV": 0.54, "−0.3 to 0 eV": 0.15, "0 to 0.3 eV": 0.13, "0 to 1.5 eV": 0.45}, "shares_at_the_fermi_level_percent": {"Te 5p": 91, "Te 5s": 5, "the rest": 4}, "states_at_the_fermi_level_per_eV_per_atom_of_its_element": {"Te 5s": 0.008, "Te 5p": 0.14}}, "ground_state": {"method": "r²SCAN+rVV10", "program": "our DFT code", "energy_above_hull_meV_per_atom": 7, "magnetic_order": "none"}, "notes_on_the_results": {"notes": ["Within 1.5 eV of the Fermi level the density of states, per eV and atom and averaged over about 0.1 eV, is highest (0.96) at the lower end of that range. Within 1.5 eV of the Fermi level it is lowest (0.13) at +0.15 eV."]}, "run_times": {"this_property": ["Our DFT code, r²SCAN+rVV10 single point with density of states (14 atoms, 6×6×6 k-mesh, 11×11×11 k-mesh for the density of states): 3.2 min on 16 vCPUs (Intel Xeon)."]}}